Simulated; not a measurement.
{"series": "Adsorption of Zr(NMe2)4 on monoclinic HfO₂(-111)", "what_changes": "how the surface is ended", "about": "These values are gathered from the members' own records, and the series may have further members that aren't given here. A pair of members is compared in the methods that have both. The methods disagree on it if two put it in opposite orders, each by more than any stated margin, and it's otherwise too close to tell if one is within that margin. Signs are counted likewise. A percentage is null where the mean size is within the margin. Agreement between methods doesn't show that they're right.", "quantities": [{"quantity": "adsorption energy, in eV", "methods_and_checks": ["Plane-wave PAW DFT, with one adsorbate in a periodic slab's cell. A learned potential proposed the poses, r²SCAN+rVV10 relaxed the best, and the other functionals took its lowest structure, which they relaxed again on metals and left as it was elsewhere, so another form may be lower in them. Each value is for the lowest structure found in which the adsorbate stays whole, counted from the clean slab and the free adsorbate, and is negative for binding. A member that reacted in every start, or in effect in its lowest structure, is missing. Reactions weren't searched for and no barrier was calculated, so a member with no remark on a lower product may be only metastable too. Members can also differ in their cell, as each one's coverage shows, and unlike surfaces in their slab's thickness and in how fully they're ended."], "members": [{"member": "bare monoclinic HfO₂(-111)", "note": "0.8 per nm²; Zr bonded to the surface's O at 2.18 Å; its class is unchecked against measurements", "r²SCAN+rVV10": -3.87, "rev-vdW-DF2": -3.16, "RPBE-D3": -3.02, "HSE06-D3": -4.03, "ωB97M-V": -4.21}, {"member": "chlorinated monoclinic HfO₂(-111), with 2.3 terminal Cl and 6.9 bridging Cl per nm²", "note": "0.8 per nm²; no bond to the surface; its class is unchecked against measurements", "r²SCAN+rVV10": -0.76, "rev-vdW-DF2": -0.67, "RPBE-D3": -0.77, "HSE06-D3": -0.95, "ωB97M-V": -0.86}, {"member": "fluorinated monoclinic HfO₂(-111), with 18.3 F per nm²", "note": "0.8 per nm²; N bonded to the surface's Hf at 2.19 Å, with 2 Hf–O and 2 Hf–F bonds of the slab opened; counted from a metastable form of the clean slab; its class is unchecked against measurements", "r²SCAN+rVV10": -2.81, "rev-vdW-DF2": -2.25, "RPBE-D3": -2.1, "HSE06-D3": -2.76, "ωB97M-V": -2.93}, {"member": "hydroxylated monoclinic HfO₂(-111), with 2.3 terminal OH and 2.3 bridging OH per nm²", "note": "0.8 per nm²; Zr bonded to the surface's O at 2.17 Å, hydrogen-bonded; the search also met a lower product of a reaction, at -4.16 eV in r²SCAN+rVV10; its class is unchecked against measurements", "r²SCAN+rVV10": -3.22, "rev-vdW-DF2": -2.51, "RPBE-D3": -2.45, "HSE06-D3": -3.23, "ωB97M-V": -3.41}, {"member": "hydroxylated monoclinic HfO₂(-111), with 2.3 terminal OH, 2.3 bridging OH and 2.3 H₂O per nm²", "note": "0.8 per nm²; Zr bonded to the surface's O at 2.22 Å, hydrogen-bonded; the search also met a lower product of a reaction, at -2.08 eV in r²SCAN+rVV10; its class is unchecked against measurements", "r²SCAN+rVV10": -1.79, "rev-vdW-DF2": -1.16, "RPBE-D3": -1.16, "HSE06-D3": -1.81, "ωB97M-V": -1.88}], "agreement": {"margin": 0.05, "all methods": {"on_each_member's_sign": {"agree": 5, "disagree": 0}, "on_each_pair's_order": {"agree": 10, "disagree": 0}}, "rev-vdW-DF2 against r²SCAN+rVV10": {"on_each_member's_sign": {"agree": 5, "disagree": 0}, "on_each_pair's_order": {"agree": 10, "disagree": 0}, "mean_difference": 0.54, "mean_absolute_difference_as_percent_of_the_mean_size": 21.7, "mean_absolute_difference_in_changes_between_members_as_percent_of_their_mean_size": 18.2}, "RPBE-D3 against r²SCAN+rVV10": {"on_each_member's_sign": {"agree": 5, "disagree": 0}, "on_each_pair's_order": {"agree": 10, "disagree": 0}, "mean_difference": 0.59, "mean_absolute_difference_as_percent_of_the_mean_size": 23.9, "mean_absolute_difference_in_changes_between_members_as_percent_of_their_mean_size": 24.3}, "HSE06-D3 against r²SCAN+rVV10": {"on_each_member's_sign": {"agree": 5, "disagree": 0}, "on_each_pair's_order": {"agree": 10, "disagree": 0}, "mean_difference": -0.066, "mean_absolute_difference_as_percent_of_the_mean_size": 3.5, "mean_absolute_difference_in_changes_between_members_as_percent_of_their_mean_size": 8.2}, "ωB97M-V against r²SCAN+rVV10": {"on_each_member's_sign": {"agree": 5, "disagree": 0}, "on_each_pair's_order": {"agree": 10, "disagree": 0}, "mean_difference": -0.168, "mean_absolute_difference_as_percent_of_the_mean_size": 6.7, "mean_absolute_difference_in_changes_between_members_as_percent_of_their_mean_size": 7.7}}}]}